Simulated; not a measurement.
{"reaction": "MoH3Cl2 + SiH4 → MoH4Cl + SiH3Cl", "what": "Exchange of ligands in the gas: Cl on Mo changes places with H on the Si of SiH4.", "about": "One reaction of two uncharged molecules in the gas. The first is a precursor for atomic layer or chemical vapour deposition, a fragment of one or the product of its earlier exchanges, and the other a co-reactant, etchant, by-product or radical that it may meet. Such reactions run where doses overlap, and are only analogues of those on a surface. The reaction was listed by rule, so the same pair may react faster in another way, and its molecules may never have been made. Each is taken as a monomer, though some, such as BH3 and many of Al's, dimerise. Formulas show which atoms are joined, and no multiple bonds.", "method": {"program": "PySCF 2.15.1, in Gaussian basis sets with density fitting. Elements beyond Kr have scalar-relativistic core potentials, and lighter ones no relativity.", "search": "The learned potential OrbMol-v2 searched each molecule's shapes, conformers and spins. It sought the path from random guesses with the bonds half made, and by drawing the free molecules together, and followed each saddle down on both sides. Isomers of one complex are taken to interconvert freely.", "structures": "The lowest few forms of each molecule and the lowest path's saddles were relaxed in ωB97X-D3(BJ), in def2-TZVP with def2-SVP on C and H. So were that path's intermediates, and the reactants' complex and the deepest one where the potential binds them by over 34 kJ/mol, in one whole spin. That functional also gave the harmonic vibrations (by finite differences), the dipoles, the Mayer bond orders and the Hirshfeld charges, whose free atoms are spherical, spin-restricted Hartree–Fock ones.", "energies": "Single points on those structures in def2-TZVPD, with no counterpoise correction. ωB97M-V is the main method, and each molecule has the spin that is lowest in it. Open shells are unrestricted, and so is a singlet saddle, pair's complex or molecule with a partly filled d shell, where ωB97X-D3(BJ) finds that lower. Those states were tested for stability only in that functional, from which the others start. The d⁰ molecules of Cr, Ru and Os were tested too, unless a doubt says otherwise, but are taken as open shells only where all four functionals prefer that by 8 kJ/mol or more, since exact exchange favours it. Other singlet molecules are restricted and untested. r²SCAN has no exact exchange, and usually puts barriers too low. Spin–orbit coupling is left out, but for the levels of free O, OH and halogen atoms, which are from separate first-order PBE0 runs in our DFT code.", "CCSD(T)": "On restricted Hartree–Fock orbitals with a frozen core, in def2-TZVPP, plus MP2's change on going to def2-QZVPP. It isn't extrapolated to a complete basis. Transition metals' outer s and p shells, and the d shells of Ga to Br and In to I, are correlated in these valence bases with no counterpoise correction, which overbinds their saddles and complexes (by up to 26 kJ/mol, or 39%, in a few tests in MP2).", "thermal_terms": "Ideal gases at 1 bar, of rigid rotors with unscaled harmonic vibrations, each in one conformer. The entropy of modes under about 100 cm⁻¹ is damped by Grimme's formula. All the methods share these terms.", "rates": "Transition-state theory from the free reactants over each saddle, with Eckart's tunnelling. That is in series with their meeting, as hard spheres 5 Å across, and with the products' parting, by detailed balance with such a meeting (or for a single product, with its falling apart at kT/h). They're forward rates, in the limit of high pressure, with any complex in a steady state. An error of 10 kJ/mol changes one eightfold at 300 °C. The shared entropies' error can be tenfold too, and isn't in the spread."}, "known_errors": ["Against measurements on small molecules, ωB97M-V missed three of our five marks. Its reaction enthalpies are off by 7 kJ/mol on average (8%) in 27 cases with no transition metal, which passed, and by 20 (24%) in 14 with one, which missed. Its 16 rates of abstraction are off threefold on average, which passed. Its 12 other rates are off twentyfold, and their changes between like cases by 106%, which missed. The worst are its only two of transition metals: Ti(NMe2)4 with NH3 is ten million times too slow, for no known reason, and Fe(CO)4 with H2, which changes spin, 20,000 times too fast. Its 20 activation energies are off by 7 kJ/mol (42%), which missed. In that order CCSD(T), which lacks that Ti case, is off by 6%, 16%, elevenfold, eightfold and 21%. Four more cases have no calculated rate. Nearly all the rates are of silanes and germanes, and none is of Mo, W, Ru, Rh or Ir, nor of an exchange between centres, a silylation, an addition to an oxo or a transfer of O.", "In 47 random cases with a rate, most of them small, a separate search from other random starts gave one over ten times higher in 1 (2%), by 300,000 times, and over ten times lower in 2.", "DFT refines only the potential's lowest saddle for a stage, unless that fails. "], "molecules": {"MoH3Cl2": {"spin": "doublet", "reacting_bonds": ["Mo–Cl 2.22 Å, order 1.10"], "charges_e": ["Mo +0.53"], "dipole_D": 0.46, "symmetry_number": 2}, "SiH4": {"spin": "singlet", "reacting_bonds": ["Si–H 1.48 Å, order 0.96"], "charges_e": ["Si +0.29"], "dipole_D": 0.0, "symmetry_number": 12}, "MoH4Cl": {"spin": "doublet", "reacting_bonds": ["Mo–H 1.64 Å, order 0.92"], "charges_e": ["Mo +0.52"], "dipole_D": 0.76, "symmetry_number": 1}, "SiH3Cl": {"spin": "singlet", "reacting_bonds": ["Si–Cl 2.05 Å, order 1.13"], "charges_e": ["Si +0.34"], "dipole_D": 1.34, "symmetry_number": 3}}, "reaction_enthalpy_at_298_K_kJ_mol": {"ωB97M-V": 64.6, "PW6B95-D3(BJ)": 71.7, "PBE0-D3(BJ)": 68.6, "r²SCAN-D4": 72.2, "CCSD(T)": 73.1, "range": "8.5 kJ/mol, 12% of their mean size", "signs": "agree"}, "of_which_zero_point_kJ_mol": 0.2, "reaction_entropy_at_298_K_J_mol_K": 14.4, "ωB97M-V_reaction_free_energy_at_1_bar_kJ_mol": {"100 °C": 59.1, "200 °C": 57.3, "300 °C": 55.5, "400 °C": 53.6}, "paths": [{"whole_spin": "doublet", "tries": 192, "path": "The lowest found. A lower one may exist.", "stages": [{"saddle_between": "the reactants' complex and the products' complex, by descents in DFT", "imaginary_mode_cm-1": "130i", "enthalpy_over_the_free_reactants_at_298_K_kJ_mol": {"ωB97M-V": 61.2, "PW6B95-D3(BJ)": 57.7, "PBE0-D3(BJ)": 50.7, "r²SCAN-D4": 62.4, "CCSD(T)": 57.7, "range": "11.7 kJ/mol, 20% of their mean size", "signs": "agree"}, "of_which_zero_point_kJ_mol": 7.8, "entropy_at_298_K_J_mol_K": -141.3, "parting": ["Mo–Cl 2.45 Å, order 0.51", "Si–H 1.90 Å, order 0.26"], "forming": ["Mo–H 1.71 Å, order 0.65", "Si–Cl 2.21 Å, order 0.75"], "other_bonds_between_the_two": ["Mo–Si 3.10 Å, order 0.22"], "charge_on_the_first_reactants_atoms_e": -0.01, "spin_on_them": 0.98, "structure_Å": "Mo 0.00 0.00 0.00; Cl 0.77 -1.34 -1.89; Cl -1.60 1.60 0.12; H -0.51 -0.64 1.42; H 0.82 0.44 1.33; H 1.50 0.69 -0.02; Si 2.12 -2.23 -0.38; H 2.93 -2.88 -1.45; H 1.46 -3.33 0.35; H 3.09 -1.39 0.36; H 0.88 -1.28 0.71"}], "lowest_complexes_found": [{"what": "the products' complex", "enthalpy_over_the_free_reactants_at_298_K_kJ_mol": {"ωB97M-V": -8.2, "PW6B95-D3(BJ)": -10.9, "PBE0-D3(BJ)": -19.4, "r²SCAN-D4": -11.6, "range": "11.2 kJ/mol, 89% of their mean size", "signs": "agree"}, "entropy_at_298_K_J_mol_K": -141.0, "parting": ["Mo–Cl 4.07 Å, order 0.03", "Si–H 2.68 Å, order 0.00"], "forming": ["Mo–H 1.67 Å, order 0.94", "Si–Cl 2.05 Å, order 1.18"], "other_bonds_between_the_two": ["Mo–Si 2.47 Å, order 0.67", "Mo–H 1.89 Å, order 0.30", "Mo–H 2.19 Å, order 0.18", "H–Si 2.03 Å, order 0.21"], "charge_on_the_first_reactants_atoms_e": -0.12, "spin_on_them": 0.87}]}], "rates": {"°C": [100, 200, 300, 400], "log10_rate_constant_cm3_per_molecule_and_s": {"ωB97M-V": [-22.4, -20.5, -19.2, -18.2], "PW6B95-D3(BJ)": [-21.9, -20.1, -18.8, -18.0], "PBE0-D3(BJ)": [-20.9, -19.3, -18.2, -17.4], "r²SCAN-D4": [-22.6, -20.6, -19.3, -18.3], "CCSD(T)": [-21.9, -20.1, -18.8, -17.9], "range": [1.7, 1.3, 1.1, 0.9]}, "ωB97M-V_log10_chance_per_collision": [-13.0, -11.1, -9.9, -9.0], "ωB97M-V_limited_at_300_°C_by": "a saddle", "ωB97M-V_tunnelling_factor_at_the_highest_saddle": [1.0, 1.0, 1.0, 1.0]}, "doubts": ["Some of these results are doubtful; see the notes after them."], "notes_on_the_results": {"doubts": ["DFT didn't confirm the potential's lowest saddle for a stage of the doublet path, so the one given is from its next, which was up to 39 kJ/mol higher."]}, "run_times": ["search over shapes, conformers and spins, with the learned potential OrbMol-v2, 4 runs (5 to 6 atoms): 10 to 36 s each on 4 vCPUs (AMD EPYC, Intel Xeon).", "ωB97X-D3(BJ) relaxations and vibrations, and single points in four functionals, in PySCF, 4 runs (6 atoms): 419 to 592 s each on 16 vCPUs (AMD EPYC, Intel Xeon).", "search for forms with the ligands in other places, with the learned potential OrbMol-v2, 2 runs (6 atoms): 21 to 27 s each on 4 vCPUs (AMD EPYC).", "ωB97X-D3(BJ) relaxations and vibrations, and single points in four functionals, in PySCF, 2 runs (5 atoms): 24 to 37 s each on 4 vCPUs (AMD EPYC).", "search for a reaction's path, with the learned potential OrbMol-v2, 2 runs (11 atoms): 172 to 254 s each on 16 vCPUs (AMD EPYC, Intel Xeon).", "ωB97X-D3(BJ) saddle search and vibrations, and single points in four functionals, in PySCF (11 atoms): 2,627 s on 8 vCPUs (AMD EPYC).", "ωB97X-D3(BJ) relaxation of a complex, its vibrations, and single points in four functionals, in PySCF (11 atoms): 545 s on 8 vCPUs (AMD EPYC).", "CCSD(T) in a triple-zeta basis, and MP2 in that and a quadruple-zeta one, in PySCF (11 atoms): 4,724 s on 16 vCPUs (AMD EPYC).", "CCSD(T) in a triple-zeta basis, and MP2 in that and a quadruple-zeta one, in PySCF, 2 runs (6 atoms): 306 to 633 s each on 8 vCPUs (AMD EPYC).", "CCSD(T) in a triple-zeta basis, and MP2 in that and a quadruple-zeta one, in PySCF, 2 runs (5 atoms): 24 to 38 s each on 4 vCPUs (AMD EPYC)."]}